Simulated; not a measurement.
{"series": "Nb clusters on bare NiAl(110)", "what_changes": "the number of atoms", "about": "These values are gathered from the members' own records, and the series may have further members that aren't given here. A pair of members is compared in the methods that have both. The methods disagree on it if two put it in opposite orders, each by more than any stated margin, and it's otherwise too close to tell if one is within that margin. Signs are counted likewise. A percentage is null where the mean size is within the margin. Agreement between methods doesn't show that they're right.", "quantities": [{"quantity": "binding of the last atom, against a lone adatom, in eV", "methods_and_checks": ["Slab DFT in our DFT code, on the lowest flat and heaped clusters that a search with learned potentials and DFT found. Each semilocal method relaxed those, and any hybrid's or VASP's values are single points. A positive binding is a gain. One that breaks or much stretches a bond of the slab counts as reacted, and is used only where no other was found, or where most clusters react. A cluster is heaped if an atom sits on top of others, or stands over 1.2 Å above one and clearly further from the slab, so an upright one counts. Any other is called flat, and can be tilted, puckered or even three-dimensional. Either may be a saddle. This method missed our own marks against measurements. In r²SCAN+rVV10, dimers' binding on metals had a median error of 47% (0.09 eV; always guessing the measured median gives 34%), too strong in 6 of 14, with the right sign in 10 of 11 changes over 0.1 eV. Lone atoms' binding, nearly all on metals, had a median error of 26% (0.53 eV; always guessing the measured median gives 15%), too strong in 21 of 26, with the right sign in 48 of 62 changes over 0.1 eV. Whether the flat cluster of six is the lower gave the observed wetting in 50 of 59 pairs, and wrongly said 'wets' in 9 and 'does not wet' in 0, while guessing that metals alone are wetted gets 50. No nitride, silica or passivated face was among these. The search can miss a form's lowest cluster, and the slab, its mesh or a sheet's cell can be too small. A search of twice the effort from another seed, on 25 random pairs whose surface mostly stays intact, ended over 0.1 eV lower for 8 of 129 structures and as much higher for 1 (by at most 1.2 eV, or 11% of that one's binding against free atoms). It found 6 forms that the first hadn't, and missed 3. With a denser mesh (and a metal one layer thicker) or a wider sheet, the binding per atom of 12 clusters of four against free atoms moved by at most 0.09 eV (2%). Heaped less flat moved by at most 0.11 eV (10% of its mean size), but for one case whose new search missed the lowest heap, by 2.0 eV."], "members": [{"member": "2 atoms", "r²SCAN+rVV10": 1.16, "RPBE": 1.38}, {"member": "3 atoms", "r²SCAN+rVV10": 1.59, "RPBE": 1.74}, {"member": "4 atoms", "r²SCAN+rVV10": 1.92, "RPBE": 1.93}], "agreement": {"margin": 0.05, "RPBE against r²SCAN+rVV10": {"on_each_member's_sign": {"agree": 3, "disagree": 0}, "on_each_pair's_order": {"agree": 3, "disagree": 0}, "mean_difference": 0.127, "mean_absolute_difference_as_percent_of_the_mean_size": 8.1, "mean_absolute_difference_in_changes_between_members_as_percent_of_their_mean_size": 27.6}}}, {"quantity": "energy per atom over the bulk metal, in eV", "methods_and_checks": ["Slab DFT in our DFT code, on the lowest flat and heaped clusters that a search with learned potentials and DFT found. Each semilocal method relaxed those, and any hybrid's or VASP's values are single points. A positive binding is a gain. One that breaks or much stretches a bond of the slab counts as reacted, and is used only where no other was found, or where most clusters react. A cluster is heaped if an atom sits on top of others, or stands over 1.2 Å above one and clearly further from the slab, so an upright one counts. Any other is called flat, and can be tilted, puckered or even three-dimensional. Either may be a saddle. This method missed our own marks against measurements. In r²SCAN+rVV10, dimers' binding on metals had a median error of 47% (0.09 eV; always guessing the measured median gives 34%), too strong in 6 of 14, with the right sign in 10 of 11 changes over 0.1 eV. Lone atoms' binding, nearly all on metals, had a median error of 26% (0.53 eV; always guessing the measured median gives 15%), too strong in 21 of 26, with the right sign in 48 of 62 changes over 0.1 eV. Whether the flat cluster of six is the lower gave the observed wetting in 50 of 59 pairs, and wrongly said 'wets' in 9 and 'does not wet' in 0, while guessing that metals alone are wetted gets 50. No nitride, silica or passivated face was among these. The search can miss a form's lowest cluster, and the slab, its mesh or a sheet's cell can be too small. A search of twice the effort from another seed, on 25 random pairs whose surface mostly stays intact, ended over 0.1 eV lower for 8 of 129 structures and as much higher for 1 (by at most 1.2 eV, or 11% of that one's binding against free atoms). It found 6 forms that the first hadn't, and missed 3. With a denser mesh (and a metal one layer thicker) or a wider sheet, the binding per atom of 12 clusters of four against free atoms moved by at most 0.09 eV (2%). Heaped less flat moved by at most 0.11 eV (10% of its mean size), but for one case whose new search missed the lowest heap, by 2.0 eV."], "members": [{"member": "2 atoms", "r²SCAN+rVV10": 1.88, "RPBE": 1.77}, {"member": "3 atoms", "r²SCAN+rVV10": 1.54, "RPBE": 1.43}, {"member": "4 atoms", "r²SCAN+rVV10": 1.29, "RPBE": 1.2}], "agreement": {"margin": 0.04, "RPBE against r²SCAN+rVV10": {"on_each_member's_sign": {"agree": 3, "disagree": 0}, "on_each_pair's_order": {"agree": 3, "disagree": 0}, "mean_difference": -0.103, "mean_absolute_difference_as_percent_of_the_mean_size": 6.6, "mean_absolute_difference_in_changes_between_members_as_percent_of_their_mean_size": 3.4}}}, {"quantity": "heaped less flat, for the whole cluster (positive if flat is lower), in eV", "methods_and_checks": ["Slab DFT in our DFT code, on the lowest flat and heaped clusters that a search with learned potentials and DFT found. Each semilocal method relaxed those, and any hybrid's or VASP's values are single points. A positive binding is a gain. One that breaks or much stretches a bond of the slab counts as reacted, and is used only where no other was found, or where most clusters react. A cluster is heaped if an atom sits on top of others, or stands over 1.2 Å above one and clearly further from the slab, so an upright one counts. Any other is called flat, and can be tilted, puckered or even three-dimensional. Either may be a saddle. This method missed our own marks against measurements. In r²SCAN+rVV10, dimers' binding on metals had a median error of 47% (0.09 eV; always guessing the measured median gives 34%), too strong in 6 of 14, with the right sign in 10 of 11 changes over 0.1 eV. Lone atoms' binding, nearly all on metals, had a median error of 26% (0.53 eV; always guessing the measured median gives 15%), too strong in 21 of 26, with the right sign in 48 of 62 changes over 0.1 eV. Whether the flat cluster of six is the lower gave the observed wetting in 50 of 59 pairs, and wrongly said 'wets' in 9 and 'does not wet' in 0, while guessing that metals alone are wetted gets 50. No nitride, silica or passivated face was among these. The search can miss a form's lowest cluster, and the slab, its mesh or a sheet's cell can be too small. A search of twice the effort from another seed, on 25 random pairs whose surface mostly stays intact, ended over 0.1 eV lower for 8 of 129 structures and as much higher for 1 (by at most 1.2 eV, or 11% of that one's binding against free atoms). It found 6 forms that the first hadn't, and missed 3. With a denser mesh (and a metal one layer thicker) or a wider sheet, the binding per atom of 12 clusters of four against free atoms moved by at most 0.09 eV (2%). Heaped less flat moved by at most 0.11 eV (10% of its mean size), but for one case whose new search missed the lowest heap, by 2.0 eV."], "members": [{"member": "3 atoms", "r²SCAN+rVV10": 2.02, "RPBE": 1.78}, {"member": "4 atoms", "r²SCAN+rVV10": 1.54, "RPBE": 1.27}], "agreement": {"margin": 0.05, "RPBE against r²SCAN+rVV10": {"on_each_member's_sign": {"agree": 2, "disagree": 0}, "on_each_pair's_order": {"agree": 1, "disagree": 0}, "mean_difference": -0.255, "mean_absolute_difference_as_percent_of_the_mean_size": 14.3, "mean_absolute_difference_in_changes_between_members_as_percent_of_their_mean_size": 6.3}}}]}